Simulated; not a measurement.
{"film": "amorphous In–Ga oxide (In:Ga = 1:2)", "defect": "an oxygen vacancy", "series": "Oxygen vacancies in amorphous In–Ga oxide (In:Ga = 1:2), from site to site", "method": "Plane-wave PAW DFT in our DFT code, at the one k-point (¼, ¼, ¼) and at the film's own fixed lattice. r²SCAN found the structures, with the middle of a smooth cutoff at 330 eV in the searches and then at 540 eV. HSE06, DD-PBE0 and HISS are single points at those structures, at 510 eV. DD-PBE0 has 1/ε∞ = 0.284 of exact exchange, by the film's calculated ε∞, and HISS is a double range-separated hybrid. An even number of electrons was relaxed without spin, and then tested for a lower magnetic state in r²SCAN, but in the hybrids only at saddles with a narrow gap. \"HSE06, relaxed\" is no single point, but has each structure converged again in HSE06. At each charge DFT relaxed starting structures about the site, and for a full shell that stayed there a learned potential proposed more. The lowest form at the site was taken, which needn't be the lowest in the cell. Where hops were searched, it then settled, step by step, into any lower minimum that it reaches with its electrons kept, either over less than 0.2 eV or, if that minimum is no hop away, by a way no higher than its lowest hop. Values are for the settled form unless they say otherwise. A vacancy lies at that O site of the perfect film which is left over when all O are matched to those by the least movement, so it can move while trapped electrons stay on some of the same metals. An ionised one often settles at another site, and its main level then includes that move. Annealing, which wasn't done, would let an ionised one find lower sites and the glass close up further about it, and so raise its levels. A hop moves an O or H by over 1.5 Å to another site, or changes what an H is bonded to. It keeps any trapped electrons at every minimum and saddle on its way, and in r²SCAN has a barrier back of at least 0.15 eV. Its barrier is r²SCAN's highest saddle over the start, with no zero-point energy or correction for images. Where it has several, those within 0.1 eV of that one were tested too, and some lower ones, as where its prefactor is large. Its rate adds the waiting time over any of them that lengthens the wait by a quarter or more in some method. An untested one may still be the slowest. A rate is along that one way, and counts no time in any minimum but the start. A hop's end may fall further. A single hop may be undone, so these aren't the activation energies of diffusion. Climbing-image nudged elastic bands (NEBs) ran towards the likeliest neighbouring minima. A saddle was sought at each hump, and any that converged was relaxed down both sides, until saddles, or NEBs with no hump, joined the two ends, or a few rounds had run. The lowest hops found are given, with each sort of end in turn. Rates are from harmonic transition-state theory with quantum modes and no thermal expansion, times Skodje and Truhlar's tunnelling factor for a parabolic barrier. A prefactor is one saddle's rate divided by exp(−barrier/kT), so it includes the zero-point energy, which the barrier leaves out. Every method's rate has r²SCAN's prefactor, in which any other mode within 15 cm⁻¹ of zero counts as 15. The modes are the whole cell's, at the lower cutoff. Structures and charges are r²SCAN's. In, Ga and Zn count as bonded to O within 2.65, 2.35 and 2.5 Å, and to H within 2.45, 2.2 and 2.25. A bond to O is broken or made if it passes that by 0.15 Å on both sides. Coordinates are in Å from the O, the vacant site, the H or the middle of two H.", "film's_making": "The film is modelled by 8 cubic, periodic and stoichiometric cells of 180 atoms, with no surface and no hydrogen of their own. A learned potential cooled each from a melt, at 10 K/ps from 1,900 to 700 K, at no pressure. r²SCAN relaxed the cells to zero pressure, though a cube keeps a shear stress of about 1 GPa, and aged them: it put a vacancy (neutral, and +2) or a proton at each O, or a hydride beside each metal atom, relaxed, undid that and relaxed again, and kept any form that was over 0.04 eV lower with no O–O or metal–metal bond. A wider search can still find lower ones. A sputtered or ALD film isn't made so, and its structure may differ.", "known_errors": "At 34 sites r²SCAN's search was repeated with twice the effort and another seed. Of their 50 lowest barriers, 37 stayed within 0.05 eV. The rest moved by a median of 24%, and three several-fold, mostly as the defect began in another form. At the full cutoff and with opposite finite differences, 12 hops' r²SCAN prefactors moved by 0.08 of a decade (root mean square; 20%), but the harmonic approximation itself wasn't tested. Converged again in cells eight times as large, in r²SCAN at the lower cutoff, 61 barriers moved by 0.10 eV (root mean square; 12% of their mean), and most where the defect rearranges the film widely. Nine more had saddles whose filled level lay over r²SCAN's conduction edge or within 0.3 eV of it, and at least four of those ionised. Even with their electrons kept at the defect, the nine fell by 25% on average (17% in HSE06 at those structures), and two by over 75%. At the same structures, 31 r²SCAN barriers differed in VASP by 0.05 eV (root mean square; 6%). Against the RPA at the same structures, 36 barriers of defects with H were on average 12% lower in r²SCAN, and 7 to 8% in HSE06 and DD-PBE0, while HISS's scattered by 12%. For 24 of bare vacancies, the root mean square difference was 5% in HSE06 and DD-PBE0, 10% in r²SCAN and 14% in HISS. ", "lab_check": "We found no measured barrier or rate that is known to be this defect's, so these values are unchecked. Models of films' anneals and transistors' drift that were built on like calculations have missed their tests against measurements.", "cell": {"atoms": "In24 Ga48 O108", "side_Å": 12.97, "film's_density_g/cm³": 5.82}, "site": "cell 3, site 88 (In3Ga), an O that was chosen at random, apart from its cell's others", "charges": [{"charge": "+2", "start": {"vacant_O_site_in_the_perfect_film": {"its_metals_(and_how_many_O_each_has)": "Ga at 1.98 Å (5 O), In at 2.13 Å (5 O), In at 2.20 Å (7 O), In at 2.25 Å (6 O)", "Bader_charge_e": -1.3, "electron's_potential_energy_over_the_mean_at_O_eV": -0.01}}, "search": "24 relaxations at neighbouring places, 81 NEBs and 91 saddles", "hops": [{"hop": "the vacancy moves", "saddles_on_the_way": 3, "film's_change": {"furthest_move": "O by 2.07 Å", "move_over_0.5_Å": "3 O, 1 Ga and 1 In", "bonds_broken": "2 In–O and 4 Ga–O", "bonds_made": "2 In–O and 3 Ga–O"}, "saddle": {"its_unstable_mode_moves_most": "O", "moving_O's_metals": "Ga at 1.80 Å (4 O), In at 2.13 Å (6 O)", "atoms_within_3.5_Å_of_the_moving_O_xyz": "O 0.00 0.00 0.00; Ga 0.03 -1.62 0.79; In 0.78 1.05 -1.69; Ga -1.77 1.74 0.34; O 1.07 1.22 2.06; O -0.27 2.60 -0.61; In 2.52 0.10 0.97; O -0.25 -2.77 -0.65; O 2.30 1.84 -0.20; O 1.13 -0.82 -2.62; O 1.65 -1.89 1.79; Ga 0.92 2.77 1.01; O -1.14 -2.11 2.14; O -3.03 0.95 -0.76; O -2.54 0.89 1.91; Ga 0.17 -2.39 -2.38", "imaginary_wavenumber_cm⁻¹": 134}, "end": {"metals_about_the_emptied_site": "InGa3"}, "end_over_the_start_eV": {"r²SCAN": -0.56, "HSE06": -0.66, "DD-PBE0": -0.71, "HISS": -0.84, "HSE06, relaxed": -0.67}, "barrier_eV": {"r²SCAN": 0.21, "HSE06": 0.13, "DD-PBE0": 0.1, "HISS": 0.0, "HSE06, relaxed": 0.14}, "barrier's_range_across_methods": {"eV": 0.2, "percent_of_their_mean": 178}, "zero-point_change_eV": 0.05, "other_saddles_that_slow_it": [{"over_r²SCAN's_highest_eV": {"r²SCAN": -0.07, "HSE06": -0.04, "DD-PBE0": -0.02, "HISS": 0.01}, "imaginary_wavenumber_cm⁻¹": 55, "zero-point_change_eV": 0.03, "prefactor_THz": {"100 °C": 0.25, "250 °C": 0.3, "400 °C": 0.32}}, {"over_r²SCAN's_highest_eV": {"r²SCAN": -0.15, "HSE06": -0.06, "DD-PBE0": -0.02, "HISS": 0.09}, "imaginary_wavenumber_cm⁻¹": 75, "zero-point_change_eV": -0.01, "prefactor_THz": {"100 °C": 3.3, "250 °C": 3.2, "400 °C": 3.2}}], "rates": {"100 °C": {"prefactor_THz": 0.2, "log10_of_the_rate_per_second": {"r²SCAN": 8.5, "HSE06": 9.5, "DD-PBE0": 9.8, "HISS": 10.8, "HSE06, relaxed": 9.3}, "range_in_decades": 2.3}, "250 °C": {"prefactor_THz": 0.26, "log10_of_the_rate_per_second": {"r²SCAN": 9.4, "HSE06": 10.0, "DD-PBE0": 10.3, "HSE06, relaxed": 9.9}, "range_in_decades": 0.9}, "400 °C": {"prefactor_THz": 0.29, "log10_of_the_rate_per_second": {"r²SCAN": 9.8, "HSE06": 10.3, "HSE06, relaxed": 10.2}, "range_in_decades": 0.5}}, "notes": ["No rate is given where the highest saddle counted, with its zero-point energy, is under 2kT, or where it would pass kT/h, as the theory then fails.", "Its rates count the other saddles given too, while the barrier and the prefactor beside them are those of r²SCAN's highest alone. A height over it is from single points at both saddles, as the search left them, with spin tested only at a narrow gap. Relaxed HSE06 takes HSE06's."]}, {"hop": "the vacancy moves", "saddles_on_the_way": 3, "film's_change": {"furthest_move": "O by 2.80 Å", "move_over_0.5_Å": "3 O and 1 In", "bonds_broken": "2 In–O and 2 Ga–O", "bonds_made": "2 In–O and 2 Ga–O"}, "saddle": {"its_unstable_mode_moves_most": "O", "moving_O's_metals": "In at 1.96 Å (5 O), In at 2.00 Å (6 O)", "atoms_within_3.5_Å_of_the_moving_O_xyz": "O 0.00 0.00 0.00; In 0.13 -0.97 1.69; In -1.71 0.06 -1.03; O -0.25 1.23 -2.27; O 2.14 -0.74 -1.53; O 1.72 -2.02 0.88; Ga 1.13 2.10 -1.51; In 1.10 -2.51 -1.02; O -1.41 0.28 2.58; O -1.55 -1.76 -2.09; O -2.70 1.65 0.12; Ga -1.79 1.92 1.78; O -3.05 -0.92 0.57; O 2.72 2.08 -0.43", "imaginary_wavenumber_cm⁻¹": 144}, "end": {"metals_about_the_emptied_site": "In2Ga2"}, "end_over_the_start_eV": {"r²SCAN": -0.78, "HSE06": -0.83, "DD-PBE0": -0.86, "HISS": -0.98, "HSE06, relaxed": -0.85}, "barrier_eV": {"r²SCAN": 0.77, "HSE06": 0.7, "DD-PBE0": 0.67, "HISS": 0.55, "HSE06, relaxed": 0.7}, "barrier's_range_across_methods": {"eV": 0.22, "percent_of_their_mean": 33}, "zero-point_change_eV": 0.05, "rates": {"100 °C": {"prefactor_THz": 0.93, "log10_of_the_rate_per_second": {"r²SCAN": 1.6, "HSE06": 2.6, "DD-PBE0": 3.0, "HISS": 4.6, "HSE06, relaxed": 2.6}, "range_in_decades": 3.0}, "250 °C": {"prefactor_THz": 1.3, "log10_of_the_rate_per_second": {"r²SCAN": 4.7, "HSE06": 5.4, "DD-PBE0": 5.7, "HISS": 6.9, "HSE06, relaxed": 5.4}, "range_in_decades": 2.2}, "400 °C": {"prefactor_THz": 1.5, "log10_of_the_rate_per_second": {"r²SCAN": 6.4, "HSE06": 7.0, "DD-PBE0": 7.2, "HISS": 8.1, "HSE06, relaxed": 7.0}, "range_in_decades": 1.7}}}, {"hop": "the vacancy moves", "saddles_on_the_way": 4, "film's_change": {"furthest_move": "O by 2.66 Å", "move_over_0.5_Å": "4 O, 3 Ga and 1 In", "bonds_broken": "4 In–O and 4 Ga–O", "bonds_made": "3 In–O and 2 Ga–O"}, "saddle": {"its_unstable_mode_moves_most": "O", "moving_O's_metals": "Ga at 1.81 Å (4 O), In at 2.09 Å (5 O), In at 2.43 Å (6 O)", "atoms_within_3.5_Å_of_the_moving_O_xyz": "O 0.00 0.00 0.00; Ga -1.78 -0.07 0.31; In 1.12 1.63 0.68; In 1.65 -0.54 -1.70; O 2.63 0.45 -0.15; O -2.20 -1.38 -0.94; O 1.46 -2.42 -0.59; O -2.65 1.35 -0.57; O -0.67 2.46 1.71; O -0.89 0.61 -2.90; In 1.09 -2.57 1.49; In -1.01 2.43 -1.89; Ga -1.62 -1.07 -2.63; O -2.59 -0.52 1.94; O 1.56 1.15 2.67; O 0.51 3.25 -0.47; O 0.13 -1.90 -2.85", "imaginary_wavenumber_cm⁻¹": 81}, "end": {"metals_about_the_emptied_site": "In2Ga"}, "end_over_the_start_eV": {"r²SCAN": 0.63, "HSE06": 0.56, "DD-PBE0": 0.52, "HISS": 0.4, "HSE06, relaxed": 0.55}, "barrier_eV": {"r²SCAN": 0.88, "HSE06": 0.8, "DD-PBE0": 0.77, "HISS": 0.68, "HSE06, relaxed": 0.8}, "barrier's_range_across_methods": {"eV": 0.2, "percent_of_their_mean": 26}, "zero-point_change_eV": 0.05, "rates": {"100 °C": {"prefactor_THz": 0.48, "log10_of_the_rate_per_second": {"r²SCAN": -0.2, "HSE06": 0.9, "DD-PBE0": 1.2, "HISS": 2.5, "HSE06, relaxed": 0.9}, "range_in_decades": 2.7}, "250 °C": {"prefactor_THz": 0.65, "log10_of_the_rate_per_second": {"r²SCAN": 3.3, "HSE06": 4.1, "DD-PBE0": 4.4, "HISS": 5.3, "HSE06, relaxed": 4.1}, "range_in_decades": 2.0}, "400 °C": {"prefactor_THz": 0.74, "log10_of_the_rate_per_second": {"r²SCAN": 5.3, "HSE06": 5.9, "DD-PBE0": 6.1, "HISS": 6.8, "HSE06, relaxed": 5.9}, "range_in_decades": 1.5}}}]}, {"charge": "0", "start": {"vacant_O_site_in_the_perfect_film": {"its_metals_(and_how_many_O_each_has)": "Ga at 1.98 Å (5 O), In at 2.13 Å (5 O), In at 2.20 Å (7 O), In at 2.25 Å (6 O)", "Bader_charge_e": -1.3, "electron's_potential_energy_over_the_mean_at_O_eV": -0.01}, "trapped_electrons": {"of_the_highest_filled_level": "Ga with 3 O has 19% (and gains 0.62 e), In with 4 O has 17% (and gains 0.56 e)", "closest_of_those_metals": "Ga–In at 2.59 Å, against 3.26 in the perfect film"}}, "search": "16 relaxations at neighbouring places, 14 NEBs and 13 saddles", "ionising": "It can give electrons to the conduction band. In r²SCAN the lowest such way found has its top 0.39 eV over the start. That is only an upper bound, and has no rate, since the band lies well over its true edge at this k-point. That way is lower than any hop that was found at this charge, so in r²SCAN it would probably ionise first.", "hops": [{"hop": "the vacancy moves", "saddles_on_the_way": 1, "film's_change": {"furthest_move": "O by 3.25 Å", "move_over_0.5_Å": "5 O, 1 Ga and 2 In", "bonds_broken": "2 In–O and 4 Ga–O", "bonds_made": "3 In–O and 3 Ga–O"}, "saddle": {"its_unstable_mode_moves_most": "O", "moving_O's_metals": "In at 2.06 Å (5 O), Ga at 2.15 Å (4 O), In at 2.38 Å (5 O), In at 2.57 Å (6 O)", "atoms_within_3.5_Å_of_the_moving_O_xyz": "O 0.00 0.00 0.00; In 1.35 0.98 -1.21; Ga -0.15 -1.97 -0.84; In 0.10 -1.46 1.88; In 0.17 2.16 1.38; O -0.94 0.45 2.39; O -0.93 -1.06 -2.26; O 2.06 1.72 0.65; Ga -2.49 0.74 1.25; O -2.86 -0.39 -0.18; Ga -2.41 -0.05 -1.94; O -1.65 1.58 -2.33; O 1.24 -2.48 -1.88; O 2.04 -0.57 2.69", "imaginary_wavenumber_cm⁻¹": 256}, "end": {"trapped_electrons": {"of_the_highest_filled_level": "Ga with 3 O has 23% (and gains 0.72 e), In with 4 O has 16% (and gains 0.50 e)", "closest_of_those_metals": "Ga–In at 2.67 Å, against 3.54 in the perfect film"}, "metals_about_the_emptied_site": "In2Ga"}, "end_over_the_start_eV": {"r²SCAN": -0.36, "HSE06": -0.19, "DD-PBE0": -0.16, "HISS": -0.06, "HSE06, relaxed": -0.19}, "barrier_eV": {"r²SCAN": 2.21, "HSE06": 2.47, "DD-PBE0": 2.61, "HISS": 2.97, "HSE06, relaxed": 2.48}, "barrier's_range_across_methods": {"eV": 0.76, "percent_of_their_mean": 30}, "zero-point_change_eV": -0.08, "rates": {"100 °C": {"prefactor_THz": 200.0, "log10_of_the_rate_per_second": {"HSE06": -19.1, "DD-PBE0": -20.9, "HISS": -25.8, "HSE06, relaxed": -19.2}, "range_in_decades": 6.7}, "250 °C": {"prefactor_THz": 140.0, "log10_of_the_rate_per_second": {"HSE06": -9.7, "DD-PBE0": -11.0, "HISS": -14.5, "HSE06, relaxed": -9.7}, "range_in_decades": 4.8}, "400 °C": {"prefactor_THz": 120.0, "log10_of_the_rate_per_second": {"HSE06": -4.5, "DD-PBE0": -5.4, "HISS": -8.2, "HSE06, relaxed": -4.5}, "range_in_decades": 3.7}}, "notes": ["At the saddle, in r²SCAN, the highest filled level lies over the conduction edge or within 0.3 eV of it, so in a larger cell the band may take its electrons."]}]}], "note_on_the_runs": "A run of rough relaxations has up to four, with the time of all and the steps of the longest.", "run_times": ["rough r²SCAN relaxations of a search, in our DFT code, 12 runs (179 atoms): 171 to 451 s each on 8 vCPUs (AMD EPYC, Intel Xeon).", "rough r²SCAN bands, with their saddles and descents, in our DFT code, 95 runs (179 atoms): 112 to 1,610 s each on 8 vCPUs (AMD EPYC, Intel Xeon).", "r²SCAN saddle search and single point, in our DFT code, 5 runs (179 atoms): 255 to 531 s each on 8 vCPUs (AMD EPYC, Intel Xeon).", "single points in HSE06, DD-PBE0, HISS, with the search for lower states, in our DFT code, 4 runs (179 atoms): 40 to 56 s each on one H100.", "HSE06 saddle search and single point, in our DFT code, 2 runs (179 atoms): 29 s each on one H100.", "r²SCAN relaxation and single point, in our DFT code, 4 runs (179 atoms): 165 to 617 s each on 8 vCPUs (AMD EPYC, Intel Xeon).", "HSE06 relaxation and single point, in our DFT code, 2 runs (179 atoms): 29 to 38 s each on one H100.", "the whole cell's rough r²SCAN force constants, by finite differences, in our DFT code, 8 runs (179 atoms): 193 to 249 s each on one H100.", "single points in HSE06, DD-PBE0, HISS, with the search for lower states, in our DFT code, 4 runs (179 atoms): 635 to 3,112 s each on 16 vCPUs (AMD EPYC, Intel Xeon).", "HSE06 saddle search and single point, in our DFT code, 2 runs (179 atoms): 664 to 799 s each on 16 vCPUs (AMD EPYC).", "HSE06 relaxation and single point, in our DFT code, 2 runs (179 atoms): 379 to 704 s each on 16 vCPUs (AMD EPYC, Intel Xeon).", "single points in r²SCAN, HSE06, DD-PBE0, HISS, with the search for lower states, in our DFT code, 3 runs (179 atoms): 40 to 44 s each on one H100."]}